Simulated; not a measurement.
{"formula": "CuMnRhSe4", "space_group": "Imma", "property": "magnetic ground state among collinear orders", "method": {"name": "r²SCAN", "program": "dft", "known_error": "On metals of V to Ni other than oxides and halides in our tests, it told rightly whether a magnet has a net moment or is an antiferromagnet in 82 of 96, made strong magnets' net moments 14% too large on average, and gave moments to 13 of 22 that have no magnetic order. Its competing phases and elements may have used any of our builds. Put on one zero, their energies agreed within 0.13 meV per atom in nine of ten, but about one magnetic run in fifty ended in another state."}, "notes": ["The moments are spins alone, and a site's is that within a sphere whose radius is about 0.4 of its atom's shortest bond.", "A label such as Se1 counts that element's sites, in the structure's order.", "The polarisation is averaged over about 0.1 eV.", "Moments that are too large can reverse the polarisation's sign, as they do in iron.", "In our tests r²SCAN made most magnetic metals' net moments too large, a few by over half. A weak moment can be several times too large, and even a large one may not be real.", "Without a U, r²SCAN can turn an insulating sulfide or selenide with moments into a metal, as r²SCAN did GaV₄S₈ in our tests, though most such metals had no gap in HSE06 either."], "caution": "Some of these results are doubtful; see the notes after them.", "structure": {"cell": {"a": 7.259, "b": 7.408, "c": 10.306}, "sites": [["Cu", "4e", 0, 0.25, 0.6266], ["Mn", "4c", 0.25, 0.25, 0.25], ["Rh", "4a", 0, 0, 0], ["Se", "8h", 0, 0.015, 0.2422], ["Se", "8i", 0.2305, 0.25, 0.0068]], "relaxed_in": "r²SCAN", "starting_structure": "a guess, made by putting other elements into another crystal's structure, and relaxing or resizing it with learned potentials"}, "values": {"magnetic_order": "ferromagnetic", "kind_of_order_is_decided_in_this_method": true, "net_moment_μB_per_formula_unit": 3.05, "magnetisation_T": 0.26, "site_moments_μB": {"Cu": -0.12, "Mn": 3.49, "Rh": -0.04, "Se1": -0.1, "Se2": -0.07}, "spin_polarisation_at_fermi_level_percent": 74, "list_of_orders": [{"order": "parallel spins", "energy_meV_per_magnetic_atom": 0}, {"order": "spins opposed in none of the Mn–Mn pairs at 3.63 Å, 1/4 at 6.35 Å and half at 7.41 Å", "energy_meV_per_magnetic_atom": 18.0}, {"order": "spins opposed in none of the Mn–Mn pairs at 3.63 Å, all at 6.35 Å and none at 7.41 Å", "energy_meV_per_magnetic_atom": 22}, {"order": "spins opposed in half of the Mn–Mn pairs at 3.63 Å, half at 6.35 Å and none at 7.41 Å", "energy_meV_per_magnetic_atom": 25}, {"order": "spins opposed in all of the Mn–Mn pairs at 3.63 Å, all at 6.35 Å and none at 7.41 Å", "energy_meV_per_magnetic_atom": 32}]}, "ground_state": {"method": "r²SCAN", "program": "dft", "energy_above_hull_meV_per_atom": 0}, "notes_on_the_results": {"notes": ["By their coarse meshes of k-points, the list's energies can be several meV off.", "This is the lowest state found from 11 collinear starts. The list's distances and energies, per Mn, are from rougher runs with fewer k-points, on the structure relaxed from parallel spins. With the two compared states relaxed and with the full k-points, the best other state of short period (spins opposed in none of the pairs at 3.63 Å, all at 6.35 Å and none at 7.41 Å) lies 18.8 meV per Mn higher. An order that turns over less often, as with two layers up and two down, or unevenly, as with one spin in four, lies closer to parallel spins, at +16.4 meV per Mn with the full k-points, but isn't counted as the best other state. The list leaves out further states, from +33 up.", "It isn't a half-metal: the minority spin has a gap of 0.49 eV, but the Fermi level lies 0.12 eV below it."]}}